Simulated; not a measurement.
{"formula": "LaAgSb", "space_group": "P6_3/mmc", "property": "orbital make-up of the electronic states", "method": {"name": "r²SCAN+rVV10, with Löwdin's projections of the states", "program": "our DFT code", "known_error": "In our tests on 61 crystals, our DFT code and VASP agreed within 0.05 eV on a centre and 1 point on a share nine times in ten, but another choice of orbitals often changes a share by 10 to 60% of itself, and typically moves a centre by 0.1 eV, or by 0.3 for an early metal's d and 0.7 for a metal's p."}, "notes": ["Our DFT code projects the states on free atoms' orbitals, made orthogonal by Löwdin's method, and our own script averages over energy, so counts and shares are approximate.", "A shell's centre is the mean energy of the middle 80% of its filled states, over all its element's atoms, and its marks are the means around their 10% and 90% points. Its count includes its share of the bonds, so a formally empty shell has one too.", "Energies are from the Fermi level, and states are counted down to −12 eV, or −17 for La 5d, Sb 5s and Sb 5p. A shell may have gaps between its marks, so its centre is a mean and needn't be a level. Weight in a distant band can pull a mark far out, and the centre too.", "Densities of states are of both spins, and are converged to about 5%, except beside narrow peaks and in dips. Those at the Fermi level are averaged over about 0.1 eV, so beside a steep edge they take in its tail.", "The rest of the states lies in shells that aren't named, such as most elements' outer s, or in no orbital, as between the atoms. Most metals' empty p shells aren't projected on, so their neighbours' counts and shares take in part of that weight.", "The d shell of La is wide enough to take in part of the neighbours' states, so its weight in the filled states and at the Fermi level can be too high.", "The f shell of La is empty in the free atom, so its count is mixed in from other states, and its weight in the filled states and at the Fermi level depends much on the projection.", "These states are calculated without spin–orbit coupling, which would split Sb 5p."], "structure": {"cell": {"a": 4.697, "c": 16.893}, "sites": [["La", "2a", 0, 0, 0], ["La", "2b", 0, 0, 0.25], ["Ag", "4f", "1/3", "2/3", 0.1609], ["Sb", "4f", "1/3", "2/3", 0.6124]], "relaxed_in": "r²SCAN+rVV10", "starting_structure": "a guess, made by putting other elements into another crystal's structure, and relaxing or resizing it with learned potentials"}, "values": {"filled_shells": {"La 5d": {"electrons_per_atom": 2.2, "centre_eV": -2.67, "lower_mark_eV": null, "upper_mark_eV": -0.7}, "La 4f": {"electrons_per_atom": 0.2, "centre_eV": -2.31, "lower_mark_eV": -5.8, "upper_mark_eV": -0.7}, "Ag 4d": {"electrons_per_atom": 9.7, "centre_eV": -5.53, "lower_mark_eV": -6.0, "upper_mark_eV": -4.5}, "Sb 5s": {"electrons_per_atom": 1.5, "centre_eV": -9.98, "lower_mark_eV": -10.3, "upper_mark_eV": -7.2}, "Sb 5p": {"electrons_per_atom": 3.8, "centre_eV": -2.91, "lower_mark_eV": -5.6, "upper_mark_eV": -1.6}}, "states_at_the_fermi_level_per_eV_per_atom": 0.081, "mean_states_per_eV_per_atom_in_ranges_from_the_fermi_level": {"−1.5 to 0 eV": 0.28, "−0.3 to 0 eV": 0.043, "0 to 0.3 eV": 0.18, "0 to 1.5 eV": 1.3}, "shares_at_the_fermi_level_percent": {"La 5d": 68, "Sb 5p": 10, "La 4f": 6, "Ag 4d": 5, "Sb 5s": 1, "the rest": 11}, "states_at_the_fermi_level_per_eV_per_atom_of_its_element": {"La 5d": 0.17, "La 4f": 0.014, "Ag 4d": 0.011, "Sb 5s": 0.002, "Sb 5p": 0.024}}, "ground_state": {"method": "r²SCAN+rVV10", "program": "our DFT code", "energy_above_hull_meV_per_atom": 90, "magnetic_order": "none"}, "notes_on_the_results": {"notes": ["Part of La 5d lies far down, among the s bands, which pull its lower mark down to −7.4 eV, so that isn't given as a value.", "Within 1.5 eV of the Fermi level the density of states, per eV and atom and averaged over about 0.1 eV, is highest (5.16) at the upper end of that range. Within 1.5 eV of the Fermi level it is lowest (0.039) at −0.15 eV."]}, "run_times": {"this_property": ["Our DFT code, r²SCAN+rVV10 single point with density of states (12 atoms, 243 k-points, 1,024-point k-mesh for the density of states): 21 s on 16 vCPUs (AMD EPYC)."]}}